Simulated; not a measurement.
{"material": "I4/mmm MoSi₂(001) on I-42m Zr₃GeO₈(001)", "family": "metals on semiconductors and insulators", "design": {"substrate": "Zr3GeO8", "film": "MoSi2", "fit": 1}, "method": "One abrupt interface between two stoichiometric slabs in vacuum, at 0 K, with the film strained to the substrate. Indices are on the axes of each space group's standard setting. Each crystal was relaxed beforehand in r²SCAN+rVV10 in VASP. The learned potential PET-MAD ranked its faces and endings, and with D3 chose the arrangement, and but for magnetic metals and some other magnets set the film's thinning and inner displacements and each slab's far face, which DFT holds as they are. r²SCAN+rVV10 in our DFT code (PAW, 480 eV, dipole correction) relaxed up to 6 Å on each side of the interface, and the same atoms of each slab alone, for up to three pairs of endings. The values are those of the pair with the highest work of separation less the cost of its two cuts, which is the potential's less what the bare slabs gain in DFT. Band edges are those of the unstrained bulk crystals in HSE06, plus any spin–orbit shift from r²SCAN in VASP, lined up by the atoms' potentials in each slab's middle, and followed to the interface along any field there.", "check_against_measurements": {"summary": "The barriers were compared with published measurements on 249 pairs, whatever face was measured and with a pair's two barriers related by its measured gap, and were 0.45 eV off for electrons and 0.53 for holes (root mean square), with the largest misses on wide gaps. Their differences between two substrates under one metal beat predicting none, though for electrons only narrowly without the gaps of over 5 eV, but those between two metals on one substrate didn't: they were 0.44 eV off against 0.38, though 70% of those measured at 0.2 eV or more had the right sign. The works were compared with those of 62 pairs, mostly from liquid drops on ceramics or glass and then raised by 28% (the median by which the solid metals' calculated surface energies exceed their liquids' measured surface tensions), and were 0.76 J/m² too high on average, most of all on nitrides, SiC and diamond, and their differences were worse than predicting none (1.04 against 0.54 J/m²). The dipole is unchecked. Where two metals' barriers were calculated to differ by 0.65 eV or more, the measured difference was typically a third of that, so a ranking of metals is the calculation's, and may not hold in real contacts. The 25 electron barriers that were calculated at 0.6 eV or less, with 1.5 eV or more for holes, were 0.5 eV too low on average. About a fifth of the library was added after this comparison: most of its magnets, ordered alloys and semimetals, every crystal of over 24 atoms, and those with Pr, Nd or a noble gas. Eleven electron barriers with those metals, seven of them Cr's, were then 0.77 eV off, or 0.43 without Cr on BN, which was 2.2 eV too low. Three more were stopped unfinished.", "properties": {"electron barrier": {"bar": "missed, with an error in a change of substrate of 0.63 eV, against a bar of 0.40 and 1.31 for predicting no change", "least_change_taken_as_resolved": "0.65 eV"}, "hole barrier": {"bar": "missed, with an error in a change of substrate of 0.80 eV, against a bar of 0.40 and 1.71 for predicting no change", "least_change_taken_as_resolved": "0.8 eV"}}, "failed": {"a barrier's change between two metals on one substrate": "an error of 0.44 eV, against a bar of 0.40 and 0.38 for predicting no change", "work of separation": "an error in a change of 1.04 J/m², against a bar of 0.45 and 0.54 for predicting no change"}}, "known_limit": "Against measurements of liquid metals on crystals with a gap, this method's works of separation did worse than predicting no change. They are those of ideal, clean faces, and can be many times the measured ones, above all on diamond, SiC and nitrides. Our DFT code often warns that a k-mesh, which is shifted off Γ, lacks the crystal's symmetry. For 107 bulk crystals with that warning, the HSE06 gaps were within 0.1 eV of VASP's. Its effect on the slabs is untested.", "warnings": ["Nothing tests how far the two crystals would react in time, or whether this interface could be grown. Other faces, endings or oxygen contents can give very different values."], "caution": "Some of these results are doubtful; see the notes after them.", "substrate": {"formula": "Zr3GeO8", "space_group": "I-42m", "lattice_lengths_A": [5.009, 5.009, 10.454], "face": "(001)", "cells_in_the_ending": 1, "outer_planes_before_relaxing": "O₂, ZrGe at 0.9 Å, O₂ at 1.9 Å, O₂ at 2.6 Å", "on_the_relaxed_bare_face": "each element's outermost atom lies at a depth of 0.0 Å for O, 0.7 Å for Ge and 0.9 Å for Zr", "hse06_gap_eV": 5.72, "r2scan_rvv10_gap_without_spin_orbit_coupling_eV": 4.58, "spin_orbit_coupling_included": true, "bare_ionisation_energy_eV": 8.66, "bare_electron_affinity_eV": 2.94}, "film": {"formula": "MoSi2", "space_group": "I4/mmm", "lattice_lengths_A": [3.198, 3.198, 7.817], "face": "(001)", "cells_in_the_ending": 1, "outer_planes_before_relaxing": "Si, Mo at 1.3 Å, Si at 2.6 Å", "on_the_relaxed_bare_face": "each element's outermost atom lies at a depth of 0.0 Å for Si and 1.2 Å for Mo", "note": "The lattice lengths are the unstrained crystal's, and the bare levels the strained film's.", "bare_work_function_eV": 4.61}, "fit": "5 cells of MoSi₂(001) on 2 of Zr₃GeO₈(001), with [2-10] along [110], in 50.2 Å² and 141 atoms; the film is strained by −0.9% and −0.9% in the plane and +0.6% along its normal", "values": {"electron_barrier_eV": 1.62, "hole_barrier_eV": 4.1, "work_of_separation_J_per_m2": 1.89, "shortest_distance_across_A": 1.63, "interface_dipole_eV": 0.05}, "standard_errors": {}, "definitions": {"electron_barrier_eV": "The substrate's conduction edge less the Fermi level.", "hole_barrier_eV": "The Fermi level less the substrate's valence edge.", "work_of_separation_J_per_m2": "The energy to part the interface into two relaxed slabs, with the film still strained.", "shortest_distance_across_A": "The shortest distance between an atom of the substrate and one of the film.", "interface_dipole_eV": "How far joining raises the film's levels against the substrate's, from where a common vacuum level puts them."}, "search": ["the learned potential PET-MAD, with D3's dispersion, relaxed 32 placings of 2 pairs of endings, and has a work of separation of 1.86 J/m² for this one", "Zr₃GeO₈ ends, before relaxing and in one cell of its face, in O₂, ZrGe at 0.9 Å, O₂ at 1.9 Å, O₂ at 2.6 Å", "MoSi₂ ends, before relaxing and in one cell of its face, in Si, Mo at 1.3 Å, Si at 2.6 Å"], "other_endings": ["in the same DFT with Zr₃GeO₈ ending in O₂, Zr₂ at 1.0 Å, O₂ at 1.9 Å, O₂ at 2.6 Å, which ranks 0.37 J/m² behind: electron barrier 1.13 eV, hole barrier 4.59 eV, dipole +0.44 eV and work of separation 1.50 J/m², with a bare ionisation energy of 8.75 eV for Zr₃GeO₈ and Si–O nearest across (its joined cell's furthest atom, of O, moved 0.83 Å)"], "bonding": "shortest distance across 1.63 Å (Si–O, the film's atom first); contacts within 1.17 times their covalent radii and 0.7 Å of both atoms' shortest: Si–O 6.0 per nm² at 1.63–1.74 Å, Si–Zr 2.0 per nm² at 2.88 Å", "structure": {"cell_A": [[5.009, 5.009, 0.0], [-5.009, 5.009, 0.0], [0.0, 0.0, 46.08]], "symbols": "O O Zr Zr O O O O Zr Ge O O O O Zr Zr O O O O Zr Ge O O O O Zr Zr O O O O Zr Ge O O O O Zr Zr O O O O Zr Ge O O O O Zr Zr O O O O Zr Ge O O O O Zr Zr O O O O Zr Ge O O O O Zr Zr O O O O Zr Ge O O O O Zr Zr O O O O Zr Ge O O Si Mo Si Si Mo Si Si Mo Si Si Mo Si Si Mo Si Si Mo Si Si Mo Si Si Mo Si Si Mo Si Si Mo Si Si Mo Si Si Mo Si Si Mo Si Si Mo Si Si Mo Si", "substrate_atoms": 96, "positions_from_the_learned_potential_A": [[1.16, 1.18, 6.84], [3.84, 3.85, 6.84], [-0.0, 2.51, 7.79], [-2.51, 5.02, 7.79], [-1.5, 6.52, 8.69], [1.5, 3.51, 8.68], [1.07, 1.08, 9.51], [-1.07, 8.94, 9.51], [2.5, 2.51, 10.4], [-0.0, 0.0, 10.42], [1.08, 3.93, 11.33], [-1.08, 6.09, 11.33], [3.49, 3.49, 12.08], [1.52, 1.52, 12.08], [-2.5, 5.01, 13.03], [0.0, 2.5, 13.03], [0.99, 4.02, 13.98], [-0.99, 5.99, 13.98], [3.57, 3.57, 14.71], [1.44, 1.44, 14.71], [0.0, 0.0, 15.64], [2.5, 2.5, 15.64], [-1.44, 6.44, 16.58], [1.44, 3.57, 16.58], [0.99, 0.99, 17.3], [4.02, 4.02, 17.3], [0.0, 2.5, 18.26], [-2.5, 5.01, 18.26], [-1.52, 6.53, 19.21], [1.52, 3.49, 19.21], [1.07, 1.07, 19.93], [3.94, 3.94, 19.93], [2.5, 2.5, 20.87], [0.0, 0.0, 20.87], [1.06, 3.97, 21.86], [-1.07, 6.07, 21.82], [-1.52, 8.46, 22.59], [1.5, 1.52, 22.51], [-2.51, 5.03, 23.41], [-0.0, 2.51, 23.48], [1.19, 3.8, 24.49], [-0.87, 5.8, 24.39], [-1.15, 8.36, 25.26], [-3.4, 6.31, 25.12], [-4.9, 4.94, 25.89], [-2.16, 7.14, 26.07], [-1.03, 6.16, 26.95], [2.01, 3.19, 27.23], [1.16, 6.19, 6.84], [-1.17, 3.85, 6.84], [-0.0, 7.52, 7.79], [2.5, 5.02, 7.79], [-1.5, 1.51, 8.69], [-3.51, 3.51, 8.68], [1.07, 6.09, 9.51], [-1.07, 3.93, 9.51], [-2.51, 2.51, 10.4], [-0.0, 5.01, 10.42], [-3.93, 3.93, 11.33], [3.93, 6.09, 11.33], [-1.52, 3.49, 12.08], [1.52, 6.53, 12.08], [2.5, 5.01, 13.03], [0.0, 7.51, 13.03], [0.99, 9.03, 13.98], [4.02, 5.99, 13.98], [-1.44, 3.57, 14.71], [1.44, 6.44, 14.71], [0.0, 5.01, 15.64], [-2.5, 2.5, 15.64], [3.57, 6.44, 16.58], [1.44, 8.58, 16.58], [0.99, 5.99, 17.3], [-0.99, 4.02, 17.3], [0.0, 7.51, 18.26], [2.5, 5.01, 18.26], [-1.52, 1.52, 19.21], [-3.49, 3.49, 19.21], [1.07, 6.08, 19.93], [-1.07, 3.94, 19.93], [-2.5, 2.5, 20.87], [0.0, 5.01, 20.87], [1.06, 8.96, 21.85], [3.92, 6.06, 21.8], [-1.52, 3.47, 22.58], [1.52, 6.53, 22.56], [2.48, 5.03, 23.48], [-0.02, 7.47, 23.48], [-3.79, 3.81, 24.5], [4.16, 5.86, 24.34], [-1.13, 3.24, 25.44], [1.65, 6.09, 25.33], [0.15, 4.72, 26.09], [2.46, 7.37, 26.43], [3.69, 5.98, 27.21], [-3.65, 5.03, 27.4], [-0.51, 4.05, 39.24], [-1.51, 6.05, 37.99], [-0.51, 4.05, 36.73], [0.49, 2.05, 35.42], [-0.52, 4.05, 34.15], [-1.52, 6.05, 32.84], [-0.5, 4.07, 31.52], [-1.53, 6.07, 30.28], [-0.48, 4.0, 28.87], [2.49, 3.05, 39.24], [1.49, 5.05, 37.99], [2.49, 3.05, 36.73], [-1.52, 6.06, 35.42], [2.49, 3.05, 34.15], [1.49, 5.05, 32.85], [2.48, 3.05, 31.55], [1.49, 5.09, 30.25], [2.32, 3.11, 28.92], [3.5, 6.06, 39.24], [-2.52, 3.05, 37.99], [3.49, 6.06, 36.73], [-0.51, 9.06, 35.42], [3.49, 6.06, 34.15], [-2.5, 3.05, 32.85], [3.49, 6.05, 31.55], [-2.48, 3.04, 30.28], [3.61, 6.0, 28.91], [-3.52, 5.05, 39.24], [0.49, 2.05, 37.99], [-3.52, 5.05, 36.73], [-2.52, 3.05, 35.42], [-3.52, 5.05, 34.15], [0.48, 2.05, 32.85], [-3.52, 5.04, 31.56], [0.48, 2.04, 30.33], [-3.53, 5.07, 29.02], [0.49, 7.06, 39.24], [-0.51, 9.06, 37.99], [0.49, 7.06, 36.73], [1.49, 5.06, 35.42], [0.49, 7.06, 34.15], [-0.52, 9.06, 32.85], [0.49, 7.06, 31.56], [-0.54, 9.03, 30.27], [0.54, 7.07, 29.03]], "relaxed_positions_A": [[1.16, 1.18, 6.84], [3.84, 3.85, 6.84], [-0.0, 2.51, 7.79], [-2.51, 5.02, 7.79], [-1.5, 6.52, 8.69], [1.5, 3.51, 8.68], [1.07, 1.08, 9.51], [-1.07, 8.94, 9.51], [2.5, 2.51, 10.4], [-0.0, 0.0, 10.42], [1.08, 3.93, 11.33], [-1.08, 6.09, 11.33], [3.49, 3.49, 12.08], [1.52, 1.52, 12.08], [-2.5, 5.01, 13.03], [0.0, 2.5, 13.03], [0.99, 4.02, 13.98], [-0.99, 5.99, 13.98], [3.57, 3.57, 14.71], [1.44, 1.44, 14.71], [0.0, 0.0, 15.64], [2.5, 2.5, 15.64], [-1.44, 6.44, 16.58], [1.44, 3.57, 16.58], [0.99, 0.99, 17.3], [4.02, 4.02, 17.3], [0.0, 2.5, 18.26], [-2.5, 5.01, 18.26], [-1.52, 6.53, 19.21], [1.52, 3.49, 19.21], [1.07, 1.07, 19.93], [3.94, 3.94, 19.93], [2.5, 2.5, 20.87], [0.0, 0.0, 20.87], [1.07, 3.96, 21.82], [-1.08, 6.07, 21.78], [-1.51, 8.46, 22.58], [1.5, 1.51, 22.48], [-2.52, 5.03, 23.41], [0.0, 2.51, 23.51], [1.2, 3.82, 24.46], [-0.88, 5.79, 24.36], [-1.18, 8.35, 25.24], [-3.43, 6.32, 25.07], [-4.92, 4.92, 25.94], [-2.21, 7.14, 26.06], [-1.06, 6.17, 26.92], [1.92, 3.25, 27.15], [1.16, 6.19, 6.84], [-1.17, 3.85, 6.84], [-0.0, 7.52, 7.79], [2.5, 5.02, 7.79], [-1.5, 1.51, 8.69], [-3.51, 3.51, 8.68], [1.07, 6.09, 9.51], [-1.07, 3.93, 9.51], [-2.51, 2.51, 10.4], [-0.0, 5.01, 10.42], [-3.93, 3.93, 11.33], [3.93, 6.09, 11.33], [-1.52, 3.49, 12.08], [1.52, 6.53, 12.08], [2.5, 5.01, 13.03], [0.0, 7.51, 13.03], [0.99, 9.03, 13.98], [4.02, 5.99, 13.98], [-1.44, 3.57, 14.71], [1.44, 6.44, 14.71], [0.0, 5.01, 15.64], [-2.5, 2.5, 15.64], [3.57, 6.44, 16.58], [1.44, 8.58, 16.58], [0.99, 5.99, 17.3], [-0.99, 4.02, 17.3], [0.0, 7.51, 18.26], [2.5, 5.01, 18.26], [-1.52, 1.52, 19.21], [-3.49, 3.49, 19.21], [1.07, 6.08, 19.93], [-1.07, 3.94, 19.93], [-2.5, 2.5, 20.87], [0.0, 5.01, 20.87], [1.07, 8.96, 21.81], [3.91, 6.06, 21.78], [-1.52, 3.46, 22.56], [1.52, 6.53, 22.54], [2.49, 5.03, 23.48], [-0.01, 7.46, 23.51], [-3.81, 3.82, 24.48], [4.17, 5.83, 24.34], [-1.11, 3.25, 25.37], [1.63, 6.15, 25.27], [0.17, 4.74, 26.11], [2.48, 7.43, 26.38], [3.67, 6.01, 27.14], [-3.59, 5.22, 27.36], [-0.56, 4.1, 39.17], [-1.57, 6.1, 37.91], [-0.57, 4.1, 36.66], [0.43, 2.1, 35.35], [-0.57, 4.1, 34.07], [-1.57, 6.11, 32.77], [-0.56, 4.13, 31.42], [-1.59, 6.13, 30.21], [-0.54, 4.08, 28.81], [2.44, 3.1, 39.17], [1.44, 5.1, 37.91], [2.44, 3.1, 36.66], [-1.57, 6.1, 35.35], [2.44, 3.1, 34.07], [1.43, 5.11, 32.78], [2.42, 3.11, 31.45], [1.42, 5.16, 30.08], [2.26, 3.2, 28.85], [3.44, 6.1, 39.17], [-2.57, 3.1, 37.91], [3.44, 6.1, 36.66], [-0.57, 9.11, 35.35], [3.44, 6.1, 34.07], [-2.56, 3.09, 32.77], [3.44, 6.08, 31.45], [-2.51, 3.1, 30.21], [3.55, 6.01, 28.85], [-3.57, 5.1, 39.17], [0.44, 2.1, 37.91], [-3.57, 5.1, 36.66], [-2.57, 3.1, 35.35], [-3.57, 5.1, 34.07], [0.43, 2.1, 32.78], [-3.56, 5.08, 31.48], [0.43, 2.08, 30.23], [-3.58, 5.07, 28.98], [0.44, 7.11, 39.17], [-0.57, 9.11, 37.91], [0.44, 7.1, 36.66], [1.44, 5.1, 35.35], [0.43, 7.11, 34.07], [-0.57, 9.11, 32.78], [0.44, 7.11, 31.43], [-0.6, 9.05, 30.11], [0.46, 7.14, 28.89]], "largest_force_eV_per_A": 0.078}, "notes_on_the_results": {"warnings": ["The joined cell has rearranged, moving an atom of O in Zr₃GeO₈ by 1.7 Å, and another search could end elsewhere.", "The crystals have begun to react or mix, and the values include that. These atoms have lost at least half of their shortest bonds to their own crystal, and are bonded to the other: 1 O of Zr₃GeO₈ (from Ge to Si)."]}, "run_times": ["structure search with the learned potential PET-MAD and D3 (141 atoms): 247 s on 16 vCPUs (Intel Xeon).", "r²SCAN+rVV10 potentials and edges of a bulk crystal in our DFT code (12 atoms): 9 s on 16 vCPUs (Intel Xeon).", "HSE06 band edges of a bulk crystal in our DFT code (12 atoms): 13 s on 16 vCPUs (AMD EPYC).", "r²SCAN+rVV10 relaxation of a slab in our DFT code, 5 runs (45 to 141 atoms): 38 to 327 s each on 16 vCPUs (AMD EPYC, Intel Xeon).", "r²SCAN+rVV10 single point of a slab in our DFT code, 2 runs (141 atoms): 154 to 335 s each on 60 vCPUs (AMD EPYC, Intel Xeon).", "r²SCAN+rVV10 single point of a slab in our DFT code, 3 runs (45 to 96 atoms): 36 to 166 s each on 16 vCPUs (AMD EPYC, Intel Xeon)."]}